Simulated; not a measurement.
{"material": "P-4m2 InGaP₂(112) [zincblende (110)] on Pmc2₁ AlGaN₂(100) [wurtzite (11-20)]", "family": "junctions of semiconductors and insulators", "design": {"substrate": "AlGaN2", "film": "InGaP2", "fit": 1}, "method": "One abrupt interface between two stoichiometric slabs in vacuum, at 0 K, with the film strained to the substrate. Indices are on the axes of each space group's standard setting. Each crystal was relaxed beforehand in r²SCAN+rVV10 in VASP. The learned potential PET-MAD ranked its faces and endings, and with D3 chose the arrangement, and but for magnetic metals and some other magnets set the film's thinning and inner displacements and each slab's far face, which DFT holds as they are. r²SCAN+rVV10 in our DFT code (PAW, 480 eV, dipole correction) relaxed up to 6 Å on each side of the interface, and the same atoms of each slab alone, for up to three pairs of endings. The values are those of the pair with the highest work of separation less the cost of its two cuts, which is the potential's less what the bare slabs gain in DFT. Band edges are those of the unstrained bulk crystals in HSE06, plus any spin–orbit shift from r²SCAN in VASP, lined up by the atoms' potentials in each slab's middle, and followed to the interface along any field there.", "check_against_measurements": {"summary": "The valence offsets were compared with published measurements on 103 pairs, whatever face was measured, and the conduction offsets on 40, many of them derived from measured gaps. They were 0.91 and 0.93 eV off (root mean square). Half of the valence offsets were within 0.38 eV, but 19 missed by over 1 eV, and the worst by 3.9 eV. Sorted afterwards, those with a face that is said to be made neutral by a partly filled plane, or with a warning of a field, did no better than predicting no change, and those with a gap of over 6 eV were about 1.2 eV off. The work and the dipole are unchecked. About a fifth of the library was added after this comparison: most of its magnets, ordered alloys and semimetals, every crystal of over 24 atoms, and those with Pr, Nd or a noble gas.", "properties": {"valence offset": {"bar": "missed, with a mean error in a change of 0.92 eV, against a bar of 0.35 and 1.76 for predicting no change", "least_change_taken_as_resolved": "0.95 eV"}, "conduction offset": {"bar": "missed, with a mean error in a change of 0.70 eV, against a bar of 0.35 and 1.42 for predicting no change", "least_change_taken_as_resolved": "0.95 eV"}}}, "warnings": ["Under this face, AlGaN₂'s ordered cell has planes with unlike shares of Ga and Al, where a random alloy's are alike. So its bare levels and the values belong to this ordering and ending, and needn't be the alloy's.", "AlGaN₂ is a small ordered cell, which stands for a crystal whose mixed atoms are usually disordered. Its gap and band edges may differ from a random one's by a few tenths of an eV.", "InGaP₂ is a small ordered cell, which stands for a crystal whose mixed atoms are usually disordered. Its gap and band edges may differ from a random one's by a few tenths of an eV.", "Nothing tests how far the two crystals would react in time, or whether this interface could be grown. Other faces, endings or oxygen contents can give very different values."], "substrate": {"formula": "AlGaN2", "space_group": "Pmc2_1", "lattice_lengths_A": [3.141, 5.435, 5.088], "face": "(100)", "cells_in_the_ending": 1, "outer_planes_before_relaxing": "Ga₂N₂, Al₂N₂ at 1.6 Å", "on_the_relaxed_bare_face": "each element's outermost atom lies at a depth of 0.0 Å for N, 0.2 Å for Ga and 1.5 Å for Al", "hse06_gap_eV": 4.39, "r2scan_rvv10_gap_without_spin_orbit_coupling_eV": 3.55, "spin_orbit_coupling_included": true, "bare_ionisation_energy_eV": 6.97, "bare_electron_affinity_eV": 2.58}, "film": {"formula": "InGaP2", "space_group": "P-4m2", "lattice_lengths_A": [3.985, 3.985, 5.709], "face": "(112)", "cells_in_the_ending": 1, "outer_planes_before_relaxing": "InGaP₂, InGaP₂ at 2.1 Å", "on_the_relaxed_bare_face": "each element's outermost atom lies at a depth of 0.0 Å for P, 0.7 Å for In and 0.8 Å for Ga", "note": "The lattice lengths are the unstrained crystal's, and the bare levels the strained film's.", "hse06_gap_eV": 1.78, "r2scan_rvv10_gap_without_spin_orbit_coupling_eV": 1.39, "spin_orbit_coupling_included": true, "bare_ionisation_energy_eV": 5.44, "bare_electron_affinity_eV": 3.65}, "fit": "2 cells of InGaP₂(112) on 3 of AlGaN₂(100), with [1-10] along [010], in 83.0 Å² and 232 atoms; the film is strained by −3.5% and −4.9% in the plane and +3.0% along its normal", "values": {"valence_offset_eV": 1.68, "conduction_offset_eV": -0.92, "work_of_separation_J_per_m2": 1.29, "shortest_distance_across_A": 1.8, "interface_dipole_eV": 0.15, "alignment": "straddling (type I), with the lower conduction edge in InGaP₂ and the higher valence edge in InGaP₂"}, "standard_errors": {}, "definitions": {"valence_offset_eV": "The film's valence edge less the substrate's.", "conduction_offset_eV": "The film's conduction edge less the substrate's.", "work_of_separation_J_per_m2": "The energy to part the interface into two relaxed slabs, with the film still strained.", "shortest_distance_across_A": "The shortest distance between an atom of the substrate and one of the film.", "interface_dipole_eV": "How far joining raises the film's levels against the substrate's, from where a common vacuum level puts them."}, "search": ["the learned potential PET-MAD, with D3's dispersion, relaxed 32 placings of 2 pairs of endings, and has a work of separation of 1.28 J/m² for this one", "AlGaN₂ ends, before relaxing and in one cell of its face, in Ga₂N₂, Al₂N₂ at 1.6 Å", "InGaP₂ ends, before relaxing and in one cell of its face, in InGaP₂, InGaP₂ at 2.1 Å", "AlGaN₂'s indices are on its ordered cell's axes, and its (100) is the (11-20) face of its parent wurtzite", "InGaP₂'s indices are on its ordered cell's axes, and its (112) is the (110) face of its parent zincblende"], "other_endings": ["in the same DFT with AlGaN₂ ending in Al₂N₂, Ga₂N₂ at 1.6 Å, which ranks 0.11 J/m² behind: valence offset +1.99 eV, conduction offset −0.61 eV, dipole +0.74 eV and work of separation 1.18 J/m², with a bare ionisation energy of 6.69 eV for AlGaN₂ and P–N nearest across (its joined cell's furthest atom, of P, moved 0.70 Å)"], "bonding": "shortest distance across 1.80 Å (P–N, the film's atom first); contacts within 1.17 times their covalent radii and 0.7 Å of both atoms' shortest: P–N 2.4 per nm² at 1.80 Å, Ga–N 1.2 per nm² at 1.94 Å, In–N 2.4 per nm² at 2.21–2.36 Å, P–Ga 3.6 per nm² at 2.31–2.37 Å, Ga–Ga 1.2 per nm² at 2.37 Å, In–Ga 2.4 per nm² at 2.51–2.87 Å", "structure": {"cell_A": [[0.0, 5.435, 0.0], [-15.263, 0.0, 0.0], [0.0, 0.0, 53.76]], "symbols": "Al Al N N Ga Ga N N Al Al N N Ga Ga N N Al Al N N Ga Ga N N Al Al N N Ga Ga N N Al Al N N Ga Ga N N Al Al N N Ga Ga N N Al Al N N Ga Ga N N Al Al N N Ga Ga N N Al Al N N Ga Ga N N Al Al N N Ga Ga N N Al Al N N Ga Ga N N Al Al N N Ga Ga N N Al Al N N Ga Ga N N Al Al N N Ga Ga N N Al Al N N Ga Ga N N Al Al N N Ga Ga N N Al Al N N Ga Ga N N Al Al N N Ga Ga N N P In Ga P P In Ga P P In Ga P P In Ga P P In Ga P P In Ga P P In Ga P P In Ga P P In Ga P P In Ga P P In Ga P P In Ga P P In Ga P P In Ga P P In Ga P P In Ga P P In Ga P P In Ga P P In Ga P P In Ga P P In Ga P P In Ga P", "substrate_atoms": 144, "positions_from_the_learned_potential_A": [[-7.73, 3.44, 7.03], [-5.18, 1.99, 7.03], [-9.49, 3.59, 6.81], [-6.94, 1.84, 6.81], [-5.08, 4.53, 8.33], [-7.62, 0.9, 8.33], [-7.04, 4.5, 8.38], [-9.58, 0.94, 8.38], [-7.63, 3.61, 9.97], [-5.09, 1.82, 9.97], [-9.53, 3.59, 9.95], [-6.98, 1.84, 9.95], [-5.08, 4.52, 11.52], [-7.63, 0.91, 11.52], [-7.04, 4.49, 11.53], [-9.59, 0.94, 11.53], [-7.63, 3.62, 13.09], [-5.09, 1.82, 13.09], [-9.52, 3.58, 13.09], [-6.98, 1.85, 13.09], [-5.09, 4.52, 14.66], [-7.63, 0.92, 14.66], [-7.05, 4.49, 14.66], [-9.6, 0.94, 14.66], [-7.63, 3.62, 16.23], [-5.09, 1.82, 16.23], [-9.52, 3.58, 16.23], [-6.98, 1.85, 16.23], [-5.09, 4.52, 17.8], [-7.63, 0.92, 17.8], [-7.05, 4.49, 17.8], [-9.6, 0.94, 17.8], [-7.64, 3.61, 19.38], [-5.1, 1.82, 19.37], [-9.52, 3.58, 19.37], [-6.97, 1.84, 19.41], [-5.11, 4.54, 20.9], [-7.66, 0.91, 20.98], [-7.05, 4.47, 20.99], [-9.6, 0.93, 20.88], [-7.66, 3.57, 22.56], [-5.08, 1.88, 22.53], [-9.53, 3.52, 22.48], [-6.94, 1.82, 22.63], [-5.07, 4.7, 23.9], [-7.84, 0.8, 24.1], [-6.92, 4.5, 24.1], [-9.66, 0.75, 23.81], [-2.64, 3.44, 7.03], [-0.09, 1.99, 7.03], [-4.4, 3.59, 6.81], [-1.85, 1.84, 6.81], [-15.25, 4.53, 8.33], [-2.53, 0.9, 8.33], [-1.95, 4.5, 8.38], [-4.49, 0.94, 8.38], [-2.54, 3.61, 9.97], [-15.26, 1.82, 9.97], [-4.44, 3.59, 9.95], [-1.89, 1.84, 9.95], [-15.26, 4.52, 11.52], [-2.54, 0.91, 11.52], [-1.96, 4.49, 11.53], [-4.5, 0.94, 11.53], [-2.54, 3.62, 13.09], [-0.0, 1.82, 13.09], [-4.43, 3.58, 13.09], [-1.89, 1.85, 13.09], [-0.0, 4.52, 14.66], [-2.55, 0.92, 14.66], [-1.96, 4.49, 14.66], [-4.51, 0.94, 14.66], [-2.54, 3.62, 16.23], [-0.0, 1.82, 16.23], [-4.43, 3.58, 16.23], [-1.89, 1.85, 16.23], [-0.0, 4.52, 17.8], [-2.55, 0.92, 17.8], [-1.96, 4.49, 17.8], [-4.51, 0.94, 17.8], [-2.55, 3.61, 19.35], [-15.26, 1.82, 19.36], [-4.44, 3.58, 19.39], [-1.9, 1.85, 19.38], [-0.01, 4.55, 20.89], [-2.55, 0.89, 20.92], [-1.97, 4.48, 20.93], [-4.51, 0.96, 20.99], [-2.5, 3.56, 22.47], [-15.25, 1.87, 22.47], [-4.38, 3.63, 22.53], [-1.88, 1.8, 22.5], [-15.19, 4.51, 24.06], [-2.33, 0.78, 24.07], [-1.91, 4.37, 24.04], [-4.3, 1.04, 24.17], [-12.81, 3.44, 7.03], [-10.27, 1.99, 7.03], [-14.57, 3.59, 6.81], [-12.03, 1.84, 6.81], [-10.17, 4.53, 8.33], [-12.71, 0.9, 8.33], [-12.12, 4.5, 8.38], [-14.67, 0.94, 8.38], [-12.72, 3.61, 9.97], [-10.17, 1.82, 9.97], [-14.61, 3.59, 9.95], [-12.07, 1.84, 9.95], [-10.17, 4.52, 11.52], [-12.72, 0.91, 11.52], [-12.13, 4.49, 11.53], [-14.68, 0.94, 11.53], [-12.72, 3.62, 13.09], [-10.18, 1.82, 13.09], [-14.61, 3.58, 13.09], [-12.06, 1.85, 13.09], [-10.18, 4.52, 14.66], [-12.72, 0.92, 14.66], [-12.14, 4.49, 14.66], [-14.68, 0.94, 14.66], [-12.72, 3.62, 16.23], [-10.18, 1.82, 16.23], [-14.61, 3.58, 16.23], [-12.06, 1.85, 16.23], [-10.18, 4.52, 17.8], [-12.72, 0.92, 17.8], [-12.14, 4.49, 17.8], [-14.68, 0.94, 17.8], [-12.72, 3.62, 19.36], [-10.18, 1.82, 19.35], [-14.61, 3.59, 19.36], [-12.07, 1.86, 19.37], [-10.17, 4.52, 20.95], [-12.72, 0.91, 20.93], [-12.13, 4.5, 20.92], [-14.68, 0.95, 20.94], [-12.74, 3.65, 22.48], [-10.22, 1.78, 22.45], [-14.64, 3.62, 22.45], [-12.13, 1.88, 22.51], [-10.28, 4.46, 24.08], [-12.62, 0.95, 24.12], [-12.24, 4.54, 24.02], [-14.77, 1.08, 24.14], [-12.16, 1.78, 46.95], [-10.12, 2.94, 46.21], [-6.39, 2.84, 46.16], [-8.18, 1.53, 46.73], [-6.41, 4.55, 44.6], [-12.06, 0.6, 44.66], [-8.25, 0.53, 44.57], [-10.09, 4.57, 44.36], [-8.28, 1.84, 42.57], [-6.29, 3.3, 42.43], [-10.15, 3.22, 42.42], [-11.97, 1.79, 42.39], [-10.18, 4.56, 40.49], [-8.2, 0.59, 40.4], [-12.02, 0.53, 40.39], [-6.22, 4.55, 40.29], [-12.06, 1.85, 38.43], [-10.08, 3.31, 38.33], [-6.27, 3.25, 38.32], [-8.1, 1.83, 38.23], [-6.32, 4.56, 36.36], [-11.96, 0.59, 36.27], [-8.15, 0.53, 36.26], [-9.99, 4.55, 36.16], [-8.2, 1.85, 34.3], [-6.21, 3.31, 34.2], [-10.04, 3.25, 34.19], [-11.87, 1.83, 34.09], [-10.08, 4.56, 32.23], [-8.1, 0.59, 32.13], [-11.92, 0.53, 32.12], [-13.75, 4.55, 32.03], [-11.99, 1.84, 30.23], [-10.01, 3.3, 30.1], [-6.1, 3.22, 30.09], [-7.99, 1.89, 30.04], [-6.12, 4.62, 28.17], [-11.89, 0.5, 28.14], [-8.05, 0.44, 28.23], [-9.88, 4.49, 27.95], [-8.11, 1.64, 26.26], [-13.54, 3.68, 25.8], [-9.92, 3.05, 25.96], [-11.93, 1.88, 26.11], [-4.53, 1.78, 46.95], [-2.49, 2.94, 46.21], [-14.02, 2.84, 46.16], [-0.55, 1.53, 46.73], [-14.04, 4.55, 44.6], [-4.43, 0.6, 44.66], [-0.62, 0.53, 44.57], [-2.46, 4.57, 44.36], [-0.65, 1.84, 42.57], [-13.93, 3.3, 42.43], [-2.51, 3.22, 42.42], [-4.34, 1.79, 42.39], [-2.55, 4.56, 40.49], [-0.56, 0.59, 40.4], [-4.39, 0.53, 40.39], [-13.85, 4.55, 40.29], [-4.43, 1.85, 38.43], [-2.45, 3.31, 38.33], [-13.9, 3.25, 38.32], [-0.47, 1.83, 38.23], [-13.95, 4.56, 36.36], [-4.33, 0.59, 36.27], [-0.52, 0.53, 36.26], [-2.36, 4.55, 36.16], [-0.57, 1.85, 34.3], [-13.85, 3.31, 34.2], [-2.41, 3.25, 34.19], [-4.24, 1.83, 34.09], [-2.45, 4.56, 32.23], [-0.47, 0.59, 32.13], [-4.29, 0.53, 32.12], [-6.12, 4.55, 32.03], [-4.27, 1.82, 30.1], [-2.36, 3.39, 29.99], [-13.86, 3.19, 30.09], [-0.45, 1.82, 29.87], [-13.9, 4.51, 28.16], [-4.23, 0.77, 27.8], [-0.39, 0.5, 27.84], [-2.3, 4.59, 27.7], [-0.56, 1.48, 25.53], [-6.58, 3.46, 26.03], [-2.13, 3.36, 25.68], [-4.31, 2.15, 25.56]], "relaxed_positions_A": [[-7.73, 3.44, 7.03], [-5.18, 1.99, 7.03], [-9.49, 3.59, 6.81], [-6.94, 1.84, 6.81], [-5.08, 4.53, 8.33], [-7.62, 0.9, 8.33], [-7.04, 4.5, 8.38], [-9.58, 0.94, 8.38], [-7.63, 3.61, 9.97], [-5.09, 1.82, 9.97], [-9.53, 3.59, 9.95], [-6.98, 1.84, 9.95], [-5.08, 4.52, 11.52], [-7.63, 0.91, 11.52], [-7.04, 4.49, 11.53], [-9.59, 0.94, 11.53], [-7.63, 3.62, 13.09], [-5.09, 1.82, 13.09], [-9.52, 3.58, 13.09], [-6.98, 1.85, 13.09], [-5.09, 4.52, 14.66], [-7.63, 0.92, 14.66], [-7.05, 4.49, 14.66], [-9.6, 0.94, 14.66], [-7.63, 3.62, 16.23], [-5.09, 1.82, 16.23], [-9.52, 3.58, 16.23], [-6.98, 1.85, 16.23], [-5.09, 4.52, 17.8], [-7.63, 0.92, 17.8], [-7.05, 4.49, 17.8], [-9.6, 0.94, 17.8], [-7.64, 3.61, 19.39], [-5.1, 1.82, 19.39], [-9.52, 3.58, 19.36], [-6.98, 1.84, 19.41], [-5.11, 4.54, 20.93], [-7.66, 0.91, 21.0], [-7.05, 4.47, 20.99], [-9.59, 0.93, 20.87], [-7.66, 3.57, 22.58], [-5.08, 1.87, 22.55], [-9.52, 3.51, 22.47], [-6.94, 1.82, 22.63], [-5.06, 4.68, 23.94], [-7.84, 0.8, 24.11], [-6.91, 4.5, 24.11], [-9.64, 0.74, 23.78], [-2.64, 3.44, 7.03], [-0.09, 1.99, 7.03], [-4.4, 3.59, 6.81], [-1.85, 1.84, 6.81], [-15.25, 4.53, 8.33], [-2.53, 0.9, 8.33], [-1.95, 4.5, 8.38], [-4.49, 0.94, 8.38], [-2.54, 3.61, 9.97], [-15.26, 1.82, 9.97], [-4.44, 3.59, 9.95], [-1.89, 1.84, 9.95], [-15.26, 4.52, 11.52], [-2.54, 0.91, 11.52], [-1.96, 4.49, 11.53], [-4.5, 0.94, 11.53], [-2.54, 3.62, 13.09], [-0.0, 1.82, 13.09], [-4.43, 3.58, 13.09], [-1.89, 1.85, 13.09], [-0.0, 4.52, 14.66], [-2.55, 0.92, 14.66], [-1.96, 4.49, 14.66], [-4.51, 0.94, 14.66], [-2.54, 3.62, 16.23], [-0.0, 1.82, 16.23], [-4.43, 3.58, 16.23], [-1.89, 1.85, 16.23], [-0.0, 4.52, 17.8], [-2.55, 0.92, 17.8], [-1.96, 4.49, 17.8], [-4.51, 0.94, 17.8], [-2.54, 3.61, 19.36], [-15.26, 1.82, 19.37], [-4.44, 3.59, 19.39], [-1.9, 1.84, 19.38], [-0.0, 4.54, 20.91], [-2.54, 0.88, 20.94], [-1.96, 4.47, 20.93], [-4.5, 0.96, 21.0], [-2.49, 3.55, 22.49], [-15.24, 1.86, 22.49], [-4.38, 3.62, 22.53], [-1.87, 1.79, 22.51], [-15.17, 4.49, 24.1], [-2.31, 0.77, 24.1], [-1.89, 4.35, 24.05], [-4.29, 1.03, 24.19], [-12.81, 3.44, 7.03], [-10.27, 1.99, 7.03], [-14.57, 3.59, 6.81], [-12.03, 1.84, 6.81], [-10.17, 4.53, 8.33], [-12.71, 0.9, 8.33], [-12.12, 4.5, 8.38], [-14.67, 0.94, 8.38], [-12.72, 3.61, 9.97], [-10.17, 1.82, 9.97], [-14.61, 3.59, 9.95], [-12.07, 1.84, 9.95], [-10.17, 4.52, 11.52], [-12.72, 0.91, 11.52], [-12.13, 4.49, 11.53], [-14.68, 0.94, 11.53], [-12.72, 3.62, 13.09], [-10.18, 1.82, 13.09], [-14.61, 3.58, 13.09], [-12.06, 1.85, 13.09], [-10.18, 4.52, 14.66], [-12.72, 0.92, 14.66], [-12.14, 4.49, 14.66], [-14.68, 0.94, 14.66], [-12.72, 3.62, 16.23], [-10.18, 1.82, 16.23], [-14.61, 3.58, 16.23], [-12.06, 1.85, 16.23], [-10.18, 4.52, 17.8], [-12.72, 0.92, 17.8], [-12.14, 4.49, 17.8], [-14.68, 0.94, 17.8], [-12.71, 3.62, 19.37], [-10.18, 1.82, 19.35], [-14.61, 3.59, 19.36], [-12.08, 1.85, 19.37], [-10.16, 4.51, 20.96], [-12.72, 0.91, 20.94], [-12.13, 4.5, 20.92], [-14.68, 0.95, 20.94], [-12.74, 3.65, 22.49], [-10.21, 1.78, 22.46], [-14.63, 3.61, 22.45], [-12.12, 1.88, 22.5], [-10.27, 4.46, 24.1], [-12.62, 0.94, 24.13], [-12.24, 4.54, 24.02], [-14.76, 1.07, 24.17], [-12.15, 1.8, 46.98], [-10.11, 2.96, 46.25], [-6.38, 2.86, 46.2], [-8.16, 1.55, 46.77], [-6.4, 4.57, 44.64], [-12.05, 0.62, 44.7], [-8.23, 0.55, 44.61], [-10.07, 4.59, 44.4], [-8.27, 1.86, 42.61], [-6.28, 3.32, 42.47], [-10.13, 3.24, 42.46], [-11.96, 1.81, 42.43], [-10.16, 4.58, 40.53], [-8.18, 0.61, 40.44], [-12.0, 0.55, 40.43], [-6.21, 4.57, 40.33], [-12.05, 1.87, 38.47], [-10.06, 3.33, 38.37], [-6.26, 3.27, 38.36], [-8.09, 1.85, 38.27], [-6.3, 4.58, 36.4], [-11.95, 0.61, 36.3], [-8.14, 0.55, 36.3], [-9.97, 4.57, 36.2], [-8.18, 1.87, 34.33], [-6.2, 3.33, 34.24], [-10.02, 3.27, 34.23], [-11.85, 1.85, 34.13], [-10.07, 4.58, 32.27], [-8.08, 0.61, 32.17], [-11.9, 0.55, 32.16], [-13.74, 4.57, 32.07], [-11.97, 1.86, 30.26], [-10.0, 3.32, 30.14], [-6.09, 3.24, 30.12], [-7.98, 1.9, 30.06], [-6.11, 4.63, 28.2], [-11.88, 0.51, 28.18], [-8.05, 0.45, 28.25], [-9.88, 4.49, 27.99], [-8.11, 1.63, 26.28], [-13.51, 3.69, 25.81], [-9.92, 3.08, 26.0], [-11.91, 1.86, 26.12], [-4.52, 1.8, 46.98], [-2.48, 2.96, 46.25], [-14.01, 2.86, 46.2], [-0.53, 1.55, 46.77], [-14.03, 4.57, 44.64], [-4.41, 0.62, 44.7], [-0.6, 0.55, 44.61], [-2.44, 4.59, 44.4], [-0.63, 1.86, 42.61], [-13.91, 3.32, 42.47], [-2.5, 3.24, 42.46], [-4.33, 1.81, 42.43], [-2.53, 4.58, 40.53], [-0.55, 0.61, 40.44], [-4.37, 0.55, 40.43], [-13.84, 4.57, 40.33], [-4.42, 1.87, 38.47], [-2.43, 3.33, 38.37], [-13.89, 3.27, 38.36], [-0.46, 1.85, 38.27], [-13.93, 4.58, 36.4], [-4.31, 0.61, 36.3], [-0.51, 0.55, 36.3], [-2.34, 4.57, 36.2], [-0.55, 1.87, 34.33], [-13.83, 3.33, 34.24], [-2.39, 3.27, 34.23], [-4.22, 1.85, 34.13], [-2.43, 4.58, 32.27], [-0.45, 0.61, 32.17], [-4.27, 0.55, 32.16], [-6.11, 4.57, 32.07], [-4.25, 1.85, 30.15], [-2.33, 3.43, 30.01], [-13.84, 3.22, 30.13], [-0.43, 1.83, 29.9], [-13.88, 4.51, 28.18], [-4.24, 0.8, 27.84], [-0.36, 0.54, 27.86], [-2.28, 4.64, 27.72], [-0.57, 1.49, 25.55], [-6.6, 3.49, 26.06], [-2.11, 3.36, 25.7], [-4.3, 2.17, 25.59]], "largest_force_eV_per_A": 0.048}, "run_times": ["structure search with the learned potential PET-MAD and D3 (232 atoms): 666 s on 16 vCPUs (AMD EPYC).", "r²SCAN+rVV10 potentials and edges of a bulk crystal in our DFT code, 2 runs (4 to 8 atoms): 5 s each on 16 vCPUs (AMD EPYC).", "HSE06 band edges of a bulk crystal in our DFT code, 2 runs (4 to 8 atoms): 7 to 8 s each on 16 vCPUs (AMD EPYC).", "r²SCAN+rVV10 relaxation of a slab in our DFT code, 5 runs (88 to 232 atoms): 78 to 1,919 s each on 16 vCPUs (AMD EPYC, Intel Xeon).", "r²SCAN+rVV10 single point of a slab in our DFT code, 5 runs (88 to 232 atoms): 59 to 400 s each on 16 vCPUs (AMD EPYC)."]}